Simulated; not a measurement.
{"series": "Wet etching by F⁻, with 3 further water molecules: Si–SiH₃, with OH or F on the centre", "what_changes": "the number of F groups on the centre", "about": "These values are gathered from the members' own records, and the series may have further members that aren't given here. A pair of members is compared in the methods that have both. The methods disagree on it if two put it in opposite orders, each by more than any stated margin, and it's otherwise too close to tell if one is within that margin. Signs are counted likewise. A percentage is null where the mean size is within the margin. Agreement between methods doesn't show that they're right.", "quantities": [{"quantity": "the free-energy barrier at 25 °C, in kJ/mol, as the largest rise from the separate reactants, their complex or an intermediate", "methods_and_checks": ["Each cluster is a free molecule, whose name gives the bond that breaks after a dash, or as atoms 1 and 2 of its SMILES, and one step's rate isn't a film's etch rate. The functionals' values are def2-TZVPD single points by PySCF 2.15.1, in SMD water unless another continuum is named, on B3LYP-D4's structures, which a learned potential proposed, and with B3LYP-D4's vibrations. Any CCSD(T) is Psi4 1.11's DLPNO, with MP2's correction to the basis limit and ωB97M-V's solvation. The separate reactants are the cluster alone, and the etchant with its waters, each at 1 mol/L but for water, which is pure. Every method's barrier is along the path whose top is the lowest found by ωB97M-V, though it may start from a minimum beside that path, and every method's highest free energy is on that same path, which needn't be the lowest by the other methods. These calculations missed their check against measurements. ωB97M-V's barriers are 13 kJ/mol (17%) off on average for molecules in water, and order 49 of 53 clearly different pairs rightly, but its differences are about as far off as the measured ones are large. Against films' etch rates it's 27 kJ/mol (30%) off for Si, Ge and their compounds, and 44 (54%) too low for metals' oxides. It orders only 24 of 35 clear pairs of films rightly, and wrongly makes nitride faster than silica in dilute HF, and Ge slower than Si in H₂O₂."], "members": [{"member": "Si(OH)₃–SiH₃", "note": "Associative.", "ωB97M-V": 46.8, "PBE0-D3(BJ)": 51.3, "r²SCAN-D4": 46.4, "LC-ωPBE-D3(BJ)": 71.0, "CCSD(T)": 55.3, "ωB97M-V in C-PCM": 39.3}, {"member": "Si(OH)₂F–SiH₃", "note": "Associative.", "ωB97M-V": 50.4, "PBE0-D3(BJ)": 54.3, "r²SCAN-D4": 51.1, "LC-ωPBE-D3(BJ)": 76.4, "CCSD(T)": 55.1, "ωB97M-V in C-PCM": 45.5}, {"member": "Si(OH)F₂–SiH₃", "note": "Associative.", "ωB97M-V": 71.7, "PBE0-D3(BJ)": 71.0, "r²SCAN-D4": 67.6, "LC-ωPBE-D3(BJ)": 91.0, "CCSD(T)": 75.2, "ωB97M-V in C-PCM": 66.5}, {"member": "SiF₃–SiH₃", "note": "Associative.", "ωB97M-V": 74.4, "PBE0-D3(BJ)": 77.1, "r²SCAN-D4": 66.9, "LC-ωPBE-D3(BJ)": 91.4, "CCSD(T)": 82.0, "ωB97M-V in C-PCM": 72.2}], "agreement": {"margin": 4.0, "all methods": {"on_each_member's_sign": {"agree": 4, "disagree": 0}, "on_each_pair's_order": {"agree": 4, "disagree": 0, "too_close_to_tell": 2}}, "PBE0-D3(BJ) against ωB97M-V": {"on_each_member's_sign": {"agree": 4, "disagree": 0}, "on_each_pair's_order": {"agree": 4, "disagree": 0, "too_close_to_tell": 2}, "mean_difference": 2.6, "mean_absolute_difference_as_percent_of_the_mean_size": 4.8, "mean_absolute_difference_in_changes_between_members_as_percent_of_their_mean_size": 16.1}, "r²SCAN-D4 against ωB97M-V": {"on_each_member's_sign": {"agree": 4, "disagree": 0}, "on_each_pair's_order": {"agree": 4, "disagree": 0, "too_close_to_tell": 2}, "mean_difference": -2.83, "mean_absolute_difference_as_percent_of_the_mean_size": 5.2, "mean_absolute_difference_in_changes_between_members_as_percent_of_their_mean_size": 27.2}, "LC-ωPBE-D3(BJ) against ωB97M-V": {"on_each_member's_sign": {"agree": 4, "disagree": 0}, "on_each_pair's_order": {"agree": 4, "disagree": 0, "too_close_to_tell": 2}, "mean_difference": 21.6, "mean_absolute_difference_as_percent_of_the_mean_size": 35.6, "mean_absolute_difference_in_changes_between_members_as_percent_of_their_mean_size": 30.6}, "CCSD(T) against ωB97M-V": {"on_each_member's_sign": {"agree": 4, "disagree": 0}, "on_each_pair's_order": {"agree": 4, "disagree": 0, "too_close_to_tell": 2}, "mean_difference": 6.07, "mean_absolute_difference_as_percent_of_the_mean_size": 10.0, "mean_absolute_difference_in_changes_between_members_as_percent_of_their_mean_size": 17.2}, "ωB97M-V in C-PCM against ωB97M-V": {"on_each_member's_sign": {"agree": 4, "disagree": 0}, "on_each_pair's_order": {"agree": 4, "disagree": 0, "too_close_to_tell": 2}, "mean_difference": -4.95, "mean_absolute_difference_as_percent_of_the_mean_size": 8.1, "mean_absolute_difference_in_changes_between_members_as_percent_of_their_mean_size": 15.6}}}, {"quantity": "the path's highest free energy above the separate reactants at 25 °C, in kJ/mol", "methods_and_checks": ["Each cluster is a free molecule, whose name gives the bond that breaks after a dash, or as atoms 1 and 2 of its SMILES, and one step's rate isn't a film's etch rate. The functionals' values are def2-TZVPD single points by PySCF 2.15.1, in SMD water unless another continuum is named, on B3LYP-D4's structures, which a learned potential proposed, and with B3LYP-D4's vibrations. Any CCSD(T) is Psi4 1.11's DLPNO, with MP2's correction to the basis limit and ωB97M-V's solvation. The separate reactants are the cluster alone, and the etchant with its waters, each at 1 mol/L but for water, which is pure. Every method's barrier is along the path whose top is the lowest found by ωB97M-V, though it may start from a minimum beside that path, and every method's highest free energy is on that same path, which needn't be the lowest by the other methods. These calculations missed their check against measurements. ωB97M-V's barriers are 13 kJ/mol (17%) off on average for molecules in water, and order 49 of 53 clearly different pairs rightly, but its differences are about as far off as the measured ones are large. Against films' etch rates it's 27 kJ/mol (30%) off for Si, Ge and their compounds, and 44 (54%) too low for metals' oxides. It orders only 24 of 35 clear pairs of films rightly, and wrongly makes nitride faster than silica in dilute HF, and Ge slower than Si in H₂O₂."], "members": [{"member": "Si(OH)₃–SiH₃", "ωB97M-V": 46.8, "PBE0-D3(BJ)": 51.3, "r²SCAN-D4": 46.4, "LC-ωPBE-D3(BJ)": 71.0, "CCSD(T)": 55.3, "ωB97M-V in C-PCM": 39.3}, {"member": "Si(OH)₂F–SiH₃", "ωB97M-V": 49.0, "PBE0-D3(BJ)": 54.3, "r²SCAN-D4": 47.6, "LC-ωPBE-D3(BJ)": 76.4, "CCSD(T)": 55.1, "ωB97M-V in C-PCM": 38.1}, {"member": "Si(OH)F₂–SiH₃", "ωB97M-V": 61.2, "PBE0-D3(BJ)": 65.7, "r²SCAN-D4": 55.6, "LC-ωPBE-D3(BJ)": 87.3, "CCSD(T)": 69.9, "ωB97M-V in C-PCM": 52.4}, {"member": "SiF₃–SiH₃", "ωB97M-V": 51.2, "PBE0-D3(BJ)": 59.4, "r²SCAN-D4": 43.9, "LC-ωPBE-D3(BJ)": 74.3, "CCSD(T)": 63.4, "ωB97M-V in C-PCM": 45.8}], "agreement": {"margin": 4.0, "all methods": {"on_each_member's_sign": {"agree": 4, "disagree": 0}, "on_each_pair's_order": {"agree": 3, "disagree": 0, "too_close_to_tell": 3}}, "PBE0-D3(BJ) against ωB97M-V": {"on_each_member's_sign": {"agree": 4, "disagree": 0}, "on_each_pair's_order": {"agree": 4, "disagree": 0, "too_close_to_tell": 2}, "mean_difference": 5.62, "mean_absolute_difference_as_percent_of_the_mean_size": 10.8, "mean_absolute_difference_in_changes_between_members_as_percent_of_their_mean_size": 26.2}, "r²SCAN-D4 against ωB97M-V": {"on_each_member's_sign": {"agree": 4, "disagree": 0}, "on_each_pair's_order": {"agree": 3, "disagree": 0, "too_close_to_tell": 3}, "mean_difference": -3.68, "mean_absolute_difference_as_percent_of_the_mean_size": 7.1, "mean_absolute_difference_in_changes_between_members_as_percent_of_their_mean_size": 54.8}, "LC-ωPBE-D3(BJ) against ωB97M-V": {"on_each_member's_sign": {"agree": 4, "disagree": 0}, "on_each_pair's_order": {"agree": 3, "disagree": 0, "too_close_to_tell": 3}, "mean_difference": 25.2, "mean_absolute_difference_as_percent_of_the_mean_size": 48.4, "mean_absolute_difference_in_changes_between_members_as_percent_of_their_mean_size": 32.6}, "CCSD(T) against ωB97M-V": {"on_each_member's_sign": {"agree": 4, "disagree": 0}, "on_each_pair's_order": {"agree": 4, "disagree": 0, "too_close_to_tell": 2}, "mean_difference": 8.88, "mean_absolute_difference_as_percent_of_the_mean_size": 17.1, "mean_absolute_difference_in_changes_between_members_as_percent_of_their_mean_size": 40.7}, "ωB97M-V in C-PCM against ωB97M-V": {"on_each_member's_sign": {"agree": 4, "disagree": 0}, "on_each_pair's_order": {"agree": 4, "disagree": 0, "too_close_to_tell": 2}, "mean_difference": -8.15, "mean_absolute_difference_as_percent_of_the_mean_size": 15.7, "mean_absolute_difference_in_changes_between_members_as_percent_of_their_mean_size": 39.2}}}]}